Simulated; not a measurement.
{"material": "amorphous Ge₂₆Si₇Se₆₇", "family": "chalcogenide glasses", "design": {"Ge": 26, "As": 0, "Sb": 0, "Si": 7, "Ga": 0, "chalcogens": {"Se": 100}}, "nominal_atomic_percent": {"Ge": 26, "Si": 7, "Se": 67.0}, "method": "One small cell of this glass, which a learned potential quenched from the melt. r²SCAN-D3 in the DFT code relaxed the atoms without spin, in a cell whose volume the potential had set, and HSE06 was run on the result. A gap lies between a cell's highest filled and lowest empty levels at Γ. The gap without tail states leaves about four orbitals per hundred atoms out of each band. The formation energy is from the elements' crystals, with no correction. The quench is many orders of magnitude faster than any real melt's, and the glass has no hydrogen or pores, so a deposited film may be denser or lighter. This composition may crystallise or unmix when it is really melted. In tests r²SCAN-D3 lowered the potential's resting cells by 20 to 75 meV/atom, so the potential's structures are approximate.", "check_against_measurements": "None of these values has been checked against measurements.", "atoms_in_the_cell": {"Ge": 21, "Se": 54, "Si": 6}, "shows_crystalline_order": false, "formation_energy_ev_per_atom": -0.218, "r2scan_gap_ev": 0.846, "r2scan_gap_without_tail_states_ev": 1.67, "hse06_gap_ev": 1.311, "hse06_gap_without_tail_states_ev": 2.229, "relaxation": {"converged": true, "steps": 29, "energy_change_ev": -2.108, "largest_force_left_ev_per_angstrom": 0.052}, "structure_from_the_learned_potential": {"cubic_cell_side_angstrom": 13.829, "positions_angstrom": {"Ge": [[1.27, 13.297, 10.332], [8.877, 1.206, 7.993], [0.458, 6.027, 7.561], [9.136, 10.498, 0.43], [9.456, 10.025, 3.891], [5.234, 4.049, 13.14], [8.555, 3.786, 6.337], [11.624, 5.424, 5.683], [7.175, 10.365, 11.763], [1.869, 1.346, 2.642], [5.999, 1.91, 8.496], [0.458, 0.083, 13.52], [3.793, 6.862, 11.839], [12.432, 2.784, 2.915], [6.175, 8.863, 5.285], [0.511, 8.499, 4.738], [0.804, 6.827, 11.446], [4.655, 9.469, 9.647], [5.813, 5.43, 4.589], [9.519, 3.997, 12.64], [11.923, 9.302, 2.362]], "Se": [[8.351, 9.687, 5.926], [12.783, 2.969, 0.553], [1.475, 12.03, 12.288], [11.896, 13.361, 13.222], [7.49, 8.607, 13.582], [4.855, 10.78, 11.65], [6.728, 3.266, 4.946], [2.168, 8.602, 12.137], [13.096, 12.719, 9.198], [8.224, 11.406, 2.431], [8.513, 12.109, 12.622], [5.762, 6.847, 6.515], [8.149, 9.813, 9.664], [5.412, 7.271, 10.164], [0.989, 10.694, 5.481], [4.715, 6.333, 0.096], [11.624, 10.999, 3.989], [4.643, 10.701, 5.732], [2.472, 9.417, 8.649], [9.809, 5.647, 0.502], [3.676, 4.923, 3.676], [6.278, 3.263, 1.421], [9.15, 1.825, 13.462], [5.835, 8.46, 2.975], [3.915, 2.669, 7.75], [0.166, 8.186, 2.426], [12.783, 4.121, 7.241], [12.614, 7.629, 6.195], [6.322, 10.518, 8.341], [4.003, 1.189, 3.657], [9.883, 0.233, 9.878], [2.552, 2.852, 0.894], [7.855, 3.429, 8.697], [13.073, 6.326, 13.115], [0.49, 2.413, 4.273], [7.131, 6.497, 2.939], [10.039, 7.642, 11.099], [2.356, 5.111, 11.044], [2.595, 7.541, 5.329], [6.902, 0.077, 7.35], [12.05, 0.98, 9.321], [11.437, 4.888, 3.389], [3.066, 12.966, 8.818], [11.166, 3.997, 10.905], [9.406, 5.959, 6.348], [13.11, 7.203, 9.641], [10.079, 7.936, 2.936], [5.397, 1.324, 10.703], [10.107, 1.987, 6.143], [10.942, 0.946, 2.806], [11.446, 9.946, 0.137], [1.588, 1.822, 10.684], [7.516, 5.065, 11.767], [0.911, 13.149, 1.99]], "Si": [[2.772, 9.575, 6.365], [3.449, 1.27, 9.507], [8.697, 6.817, 12.734], [4.25, 3.089, 2.411], [11.781, 6.169, 11.258], [11.195, 1.327, 0.565]]}}, "structure_relaxed_by_dft": {"cubic_cell_side_angstrom": 13.829, "positions_angstrom": {"Ge": [[1.461, 13.426, 9.853], [9.521, 1.101, 7.913], [0.541, 6.571, 7.893], [9.475, 9.998, 0.423], [9.469, 10.088, 3.879], [4.857, 3.735, 13.197], [8.939, 3.807, 6.333], [11.939, 5.408, 5.825], [7.099, 10.252, 11.867], [1.675, 1.124, 2.342], [6.53, 1.667, 8.365], [0.279, 0.301, 12.996], [3.454, 6.742, 11.954], [12.274, 2.597, 2.879], [6.19, 8.88, 5.294], [0.547, 8.511, 4.89], [0.465, 7.046, 11.778], [4.521, 9.395, 9.803], [5.935, 5.385, 4.528], [9.221, 3.956, 12.703], [12.102, 9.554, 2.512]], "Se": [[8.313, 9.747, 5.929], [12.431, 3.089, 0.552], [0.71, 12.073, 11.554], [11.675, 13.575, 12.838], [6.723, 8.341, 13.368], [4.782, 10.808, 11.694], [7.203, 3.363, 4.842], [2.071, 8.658, 12.358], [0.003, 0.192, 8.052], [8.416, 11.354, 2.273], [8.587, 11.816, 12.681], [5.886, 6.798, 6.466], [7.898, 9.596, 9.706], [5.017, 7.103, 10.195], [0.862, 10.64, 5.868], [4.24, 5.98, 0.182], [11.643, 10.996, 4.383], [4.524, 10.614, 5.636], [2.359, 9.611, 8.84], [9.448, 5.689, 0.503], [3.741, 4.669, 4.019], [6.053, 3.075, 1.446], [8.837, 1.79, 13.392], [5.668, 8.457, 3.044], [4.5, 2.516, 7.616], [0.354, 8.367, 2.606], [13.551, 4.356, 7.126], [12.562, 7.733, 6.279], [6.141, 10.271, 8.32], [3.752, 0.904, 3.488], [10.593, 0.251, 9.829], [2.308, 3.053, 1.018], [8.343, 3.218, 8.668], [12.662, 6.633, 13.434], [0.367, 2.108, 4.113], [7.039, 6.589, 2.811], [9.597, 7.614, 11.21], [1.802, 5.235, 11.074], [2.517, 7.448, 5.674], [7.583, 13.786, 7.133], [12.506, 1.547, 9.386], [11.358, 4.71, 3.634], [3.419, 12.884, 8.619], [11.01, 4.119, 11.105], [9.78, 5.941, 6.724], [12.719, 7.415, 9.985], [10.31, 8.033, 2.982], [5.945, 1.031, 10.547], [10.642, 2.164, 6.099], [10.71, 0.83, 2.639], [11.979, 10.648, 0.506], [2.232, 1.716, 10.735], [7.185, 4.839, 11.762], [0.704, 13.076, 1.413]], "Si": [[2.749, 9.564, 6.584], [3.948, 1.126, 9.401], [8.152, 6.735, 12.743], [4.079, 2.947, 2.502], [11.403, 6.321, 11.566], [10.959, 1.32, 0.41]]}}, "run_times": ["a learned potential's quench at 0.5 K/ps in LAMMPS, 4 melts to a run, 4 runs (400 atoms): 5,730 to 5,756 s each on 4 vCPUs (AMD EPYC).", "a learned potential's quench of 6 small cells in LAMMPS (81 atoms): 237 s on 4 vCPUs (Intel Xeon).", "r²SCAN-D3 relaxation, 6 runs (80 to 81 atoms): 68 to 329 s each on 16 vCPUs (AMD EPYC, Intel Xeon).", "r²SCAN-D3 single point, 6 runs (80 to 81 atoms): 10 to 36 s each on 16 vCPUs (AMD EPYC, Intel Xeon).", "HSE06 single point, 6 runs (80 to 81 atoms): 28 to 50 s each on 16 vCPUs (AMD EPYC)."]}